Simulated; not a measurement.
{"series": "Wet etching by HF₂⁻, with 3 further water molecules: Ga(OH)₂(H₂O) bound to an element of group V", "what_changes": "the group that leaves", "about": "These values are gathered from the members' own records, and the series may have further members that aren't given here. A pair of members is compared in the methods that have both. The methods disagree on it if two put it in opposite orders, each by more than any stated margin, and it's otherwise too close to tell if one is within that margin. Signs are counted likewise. A percentage is null where the mean size is within the margin. Agreement between methods doesn't show that they're right.", "quantities": [{"quantity": "the free-energy barrier at 25 °C, in kJ/mol, as the largest rise from the separate reactants, their complex or an intermediate", "methods_and_checks": ["Each cluster is a free molecule, whose name gives the bond that breaks after a dash, or as atoms 1 and 2 of its SMILES, and one step's rate isn't a film's etch rate. The functionals' values are def2-TZVPD single points by PySCF 2.15.1, in SMD water unless another continuum is named, on B3LYP-D4's structures, which a learned potential proposed, and with B3LYP-D4's vibrations. Any CCSD(T) is Psi4 1.11's DLPNO, with MP2's correction to the basis limit and ωB97M-V's solvation. The separate reactants are the cluster alone, and the etchant with its waters, each at 1 mol/L but for water, which is pure. Every method's barrier is along the path whose top is the lowest found by ωB97M-V, though it may start from a minimum beside that path, and every method's highest free energy is on that same path, which needn't be the lowest by the other methods. These calculations missed their check against measurements. ωB97M-V's barriers are 13 kJ/mol (17%) off on average for molecules in water, and order 49 of 53 clearly different pairs rightly, but its differences are about as far off as the measured ones are large. Against films' etch rates it's 27 kJ/mol (30%) off for Si, Ge and their compounds, and 44 (54%) too low for metals' oxides. It orders only 24 of 35 clear pairs of films rightly, and wrongly makes nitride faster than silica in dilute HF, and Ge slower than Si in H₂O₂.", "A metal starts with at most four neighbours here, fewer than it has in many solids, and so may react far more easily than its film. Its levels include its uptake of water, which is taken to be fast, so they aren't like for like with a nonmetal's. It can take up only the case's own few waters, which it shares with any second metal, so it may still have too few."], "members": [{"member": "Ga(OH)₂(H₂O)–PH₂", "note": "Binding first.", "ωB97M-V": 79.6, "PBE0-D3(BJ)": 66.9, "r²SCAN-D4": 64.7, "LC-ωPBE-D3(BJ)": 60.5, "ωB97M-V in C-PCM": 85.6}, {"member": "Ga(OH)₂(H₂O)–AsH₂", "note": "Binding first. Its record lists a doubt.", "ωB97M-V": 87.2, "PBE0-D3(BJ)": 78.2, "r²SCAN-D4": 80.0, "LC-ωPBE-D3(BJ)": 65.0, "ωB97M-V in C-PCM": 107.1}], "agreement": {"margin": 4.0, "all methods": {"on_each_member's_sign": {"agree": 2, "disagree": 0}, "on_each_pair's_order": {"agree": 1, "disagree": 0}}, "PBE0-D3(BJ) against ωB97M-V": {"on_each_member's_sign": {"agree": 2, "disagree": 0}, "on_each_pair's_order": {"agree": 1, "disagree": 0}, "mean_difference": -10.8, "mean_absolute_difference_as_percent_of_the_mean_size": 13.0, "mean_absolute_difference_in_changes_between_members_as_percent_of_their_mean_size": 48.7}, "r²SCAN-D4 against ωB97M-V": {"on_each_member's_sign": {"agree": 2, "disagree": 0}, "on_each_pair's_order": {"agree": 1, "disagree": 0}, "mean_difference": -11.0, "mean_absolute_difference_as_percent_of_the_mean_size": 13.2, "mean_absolute_difference_in_changes_between_members_as_percent_of_their_mean_size": 101.3}, "LC-ωPBE-D3(BJ) against ωB97M-V": {"on_each_member's_sign": {"agree": 2, "disagree": 0}, "on_each_pair's_order": {"agree": 1, "disagree": 0}, "mean_difference": -20.6, "mean_absolute_difference_as_percent_of_the_mean_size": 24.8, "mean_absolute_difference_in_changes_between_members_as_percent_of_their_mean_size": 40.8}, "ωB97M-V in C-PCM against ωB97M-V": {"on_each_member's_sign": {"agree": 2, "disagree": 0}, "on_each_pair's_order": {"agree": 1, "disagree": 0}, "mean_difference": 12.9, "mean_absolute_difference_as_percent_of_the_mean_size": 15.5, "mean_absolute_difference_in_changes_between_members_as_percent_of_their_mean_size": 182.9}}}, {"quantity": "the path's highest free energy above the separate reactants at 25 °C, in kJ/mol", "methods_and_checks": ["Each cluster is a free molecule, whose name gives the bond that breaks after a dash, or as atoms 1 and 2 of its SMILES, and one step's rate isn't a film's etch rate. The functionals' values are def2-TZVPD single points by PySCF 2.15.1, in SMD water unless another continuum is named, on B3LYP-D4's structures, which a learned potential proposed, and with B3LYP-D4's vibrations. Any CCSD(T) is Psi4 1.11's DLPNO, with MP2's correction to the basis limit and ωB97M-V's solvation. The separate reactants are the cluster alone, and the etchant with its waters, each at 1 mol/L but for water, which is pure. Every method's barrier is along the path whose top is the lowest found by ωB97M-V, though it may start from a minimum beside that path, and every method's highest free energy is on that same path, which needn't be the lowest by the other methods. These calculations missed their check against measurements. ωB97M-V's barriers are 13 kJ/mol (17%) off on average for molecules in water, and order 49 of 53 clearly different pairs rightly, but its differences are about as far off as the measured ones are large. Against films' etch rates it's 27 kJ/mol (30%) off for Si, Ge and their compounds, and 44 (54%) too low for metals' oxides. It orders only 24 of 35 clear pairs of films rightly, and wrongly makes nitride faster than silica in dilute HF, and Ge slower than Si in H₂O₂.", "A metal starts with at most four neighbours here, fewer than it has in many solids, and so may react far more easily than its film. Its levels include its uptake of water, which is taken to be fast, so they aren't like for like with a nonmetal's. It can take up only the case's own few waters, which it shares with any second metal, so it may still have too few."], "members": [{"member": "Ga(OH)₂(H₂O)–PH₂", "ωB97M-V": 44.9, "PBE0-D3(BJ)": 30.9, "r²SCAN-D4": 20.6, "LC-ωPBE-D3(BJ)": 38.7, "ωB97M-V in C-PCM": 33.1}, {"member": "Ga(OH)₂(H₂O)–AsH₂", "ωB97M-V": 55.8, "PBE0-D3(BJ)": 44.5, "r²SCAN-D4": 37.7, "LC-ωPBE-D3(BJ)": 43.7, "ωB97M-V in C-PCM": 58.2}], "agreement": {"margin": 4.0, "all methods": {"on_each_member's_sign": {"agree": 2, "disagree": 0}, "on_each_pair's_order": {"agree": 1, "disagree": 0}}, "PBE0-D3(BJ) against ωB97M-V": {"on_each_member's_sign": {"agree": 2, "disagree": 0}, "on_each_pair's_order": {"agree": 1, "disagree": 0}, "mean_difference": -12.6, "mean_absolute_difference_as_percent_of_the_mean_size": 25.1, "mean_absolute_difference_in_changes_between_members_as_percent_of_their_mean_size": 24.8}, "r²SCAN-D4 against ωB97M-V": {"on_each_member's_sign": {"agree": 2, "disagree": 0}, "on_each_pair's_order": {"agree": 1, "disagree": 0}, "mean_difference": -21.2, "mean_absolute_difference_as_percent_of_the_mean_size": 42.1, "mean_absolute_difference_in_changes_between_members_as_percent_of_their_mean_size": 56.9}, "LC-ωPBE-D3(BJ) against ωB97M-V": {"on_each_member's_sign": {"agree": 2, "disagree": 0}, "on_each_pair's_order": {"agree": 1, "disagree": 0}, "mean_difference": -9.15, "mean_absolute_difference_as_percent_of_the_mean_size": 18.2, "mean_absolute_difference_in_changes_between_members_as_percent_of_their_mean_size": 54.1}, "ωB97M-V in C-PCM against ωB97M-V": {"on_each_member's_sign": {"agree": 2, "disagree": 0}, "on_each_pair's_order": {"agree": 1, "disagree": 0}, "mean_difference": -4.7, "mean_absolute_difference_as_percent_of_the_mean_size": 14.1, "mean_absolute_difference_in_changes_between_members_as_percent_of_their_mean_size": 130.3}}}]}